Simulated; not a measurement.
{"formula": "BaNi4Si12", "space_group": "Im-3", "property": "plasma frequency and Fermi velocity", "method": {"name": "r²SCAN", "program": "The DFT code and BoltzTraP2 26.3.1", "known_error": "In our tests on 28 metals, its plasma frequencies missed the measured ones by 13% in the median and were mostly too high, most of all in the magnets Fe and FeSn, at 1.7 and 2.6 times the measured."}, "notes": ["BoltzTraP2 interpolated the bands from 777 irreducible k-points. The sums over the Fermi surface are at 300 K, without spin–orbit coupling. The plasma frequency is Drude's, unscreened. All electrons are taken to have one mean free path λ, which isn't calculated. Correlations that make electrons heavier are left out."], "structure": {"cell": {"a": 8.145}, "sites": [["Ba", "2a", 0, 0, 0], ["Ni", "8c", 0.25, 0.25, 0.25], ["Si", "24g", 0, 0.169, 0.3551]], "relaxed_in": "r²SCAN", "starting_structure": "a guess, made by putting other elements into a known structure and scaling its cell"}, "values": {"plasma_frequency_eV": 3.19, "rms_fermi_velocity_1e5_m_per_s": 4.09, "resistivity_times_mean_free_path_1e-16_ohm_m2": 21.7}, "ground_state": {"method": "r²SCAN", "program": "dft", "energy_above_hull_meV_per_atom": 250, "magnetic_order": "none"}, "notes_on_the_results": {"notes": ["On their own k-mesh, these sums have 0.37 states per eV and atom at the Fermi level."]}, "run_times": {"this_property": ["r²SCAN single point with band energies (17 atoms, 6×6×6 k-mesh, bands at 23 k-points): 14 s on 4 vCPUs (AMD EPYC).", "r²SCAN single point with band energies, 8 runs (17 atoms, 6×6×6 k-mesh): from 7 s (bands at 57 k-points) to 28 s (bands at 777 k-points) on 16 vCPUs, summing to 2.7 min.", "BoltzTraP2, band interpolation and Boltzmann transport, 5 runs (17 atoms, 7 bands): from 3 s (23 irreducible k-points) to 10 s (777 irreducible k-points) on 4 vCPUs (AMD EPYC), summing to 27 s.", "Together these used 46 vCPU-minutes."]}}